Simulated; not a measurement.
{"material": "P6₃mc CdSe(10-10) on F-43m GaN(100)", "family": "junctions of semiconductors and insulators", "design": {"substrate": "GaN F-43m", "film": "CdSe", "fit": 1}, "method": "One abrupt interface between two stoichiometric slabs in vacuum, at 0 K, with the film strained to the substrate. Each crystal was relaxed beforehand in r²SCAN+rVV10 in VASP. The learned potential PET-MAD ranked its faces and endings, and with D3 chose the arrangement, and but for a ferromagnet set the film's thinning and inner displacements and each slab's far face, which DFT holds as they are. r²SCAN+rVV10 in our DFT code (PAW, 480 eV, dipole correction) relaxed up to 6 Å on each side of the interface, and the same atoms of each slab alone, for up to three pairs of endings. The values are those of the pair with the highest work of separation less what its two cuts cost in the potential. Band edges are those of the unstrained bulk crystals in HSE06, plus any spin–orbit shift from r²SCAN in VASP, lined up by the atoms' potentials in each slab's middle, and followed to the interface along any field there.", "check_against_measurements": {"summary": "The valence offsets were compared with published measurements on 103 pairs, whatever face was measured, and the conduction offsets on 40, many of them derived from measured gaps. They were 0.91 and 0.93 eV off (root mean square). Half of the valence offsets were within 0.38 eV, but 19 missed by over 1 eV, and the worst by 3.9 eV. Sorted afterwards, those with a face that is said to be made neutral by a partly filled plane, or with a warning of a field, did no better than predicting no change, and those with a gap of over 6 eV were about 1.2 eV off. The work and the dipole are unchecked. About a fifth of the library was added after this comparison: most of its magnets, ordered alloys and semimetals, every crystal of over 24 atoms, and those with Pr, Nd or a noble gas.", "properties": {"valence offset": {"bar": "missed, with a mean error in a change of 0.92 eV, against a bar of 0.35 and 1.76 for predicting no change", "least_change_taken_as_resolved": "0.95 eV"}, "conduction offset": {"bar": "missed, with a mean error in a change of 0.70 eV, against a bar of 0.35 and 1.42 for predicting no change", "least_change_taken_as_resolved": "0.95 eV"}}}, "warnings": ["GaN's bare levels, and so the dipole, are those of its partly filled plane, and may be far from a real surface's.", "Nothing tests whether the two crystals would react, or whether this interface could be grown. Other faces, endings or oxygen contents can give very different values."], "caution": "Some of these results are doubtful; see the notes after them.", "substrate": {"formula": "GaN", "space_group": "F-43m", "lattice_lengths_A": [4.497, 4.497, 4.497], "face": "(100)", "cells_in_the_ending": 2, "outer_planes_before_relaxing": "Ga, N₂ at 1.1 Å, Ga₂ at 2.2 Å", "hse06_gap_eV": 3.0, "spin_orbit_coupling_included": true, "bare_ionisation_energy_eV": 5.44, "bare_electron_affinity_eV": 2.44}, "film": {"formula": "CdSe", "space_group": "P6_3mc", "lattice_lengths_A": [4.328, 4.328, 7.049], "face": "(10-10)", "cells_in_the_ending": 1, "outer_planes_before_relaxing": "CdSe, CdSe at 1.2 Å", "hse06_gap_eV": 1.46, "spin_orbit_coupling_included": true, "bare_ionisation_energy_eV": 6.2, "bare_electron_affinity_eV": 4.75}, "fit": "2 cells of CdSe(10-10) on 6 of GaN(100), with [1-210] along [001], in 60.7 Å² and 156 atoms; the film is strained by +3.9% and −4.3% in the plane and −0.1% along its normal", "values": {"valence_offset_eV": 0.52, "conduction_offset_eV": -1.03, "work_of_separation_J_per_m2": 1.69, "shortest_distance_across_A": 2.16, "interface_dipole_eV": 1.28, "alignment": "straddling (type I), with the lower conduction edge in CdSe and the higher valence edge in CdSe"}, "standard_errors": {}, "definitions": {"valence_offset_eV": "The film's valence edge less the substrate's.", "conduction_offset_eV": "The film's conduction edge less the substrate's.", "work_of_separation_J_per_m2": "The energy to part the interface into two relaxed slabs, with the film still strained.", "shortest_distance_across_A": "The shortest distance between an atom of the substrate and one of the film.", "interface_dipole_eV": "How far joining raises the film's levels against the substrate's, from where a common vacuum level puts them."}, "search": ["the learned potential PET-MAD, with D3's dispersion, relaxed 32 placings of 2 pairs of endings, and has a work of separation of 1.69 J/m² for this one", "GaN(100) is made neutral by a partly filled outer plane, and ends, before relaxing and in 2 cells of its face, in Ga, N₂ at 1.1 Å, Ga₂ at 2.2 Å", "CdSe ends, before relaxing and in one cell of its face, in CdSe, CdSe at 1.2 Å"], "other_endings": ["in the same DFT with GaN ending in N, Ga₂ at 1.1 Å, N₂ at 2.2 Å, which ranks 0.22 J/m² behind: valence offset +0.60 eV, conduction offset −0.95 eV, dipole −2.43 eV and work of separation 1.85 J/m²"], "bonding": "shortest distance across 2.16 Å (Cd–N, the film's atom first); contacts within 1.17 times their covalent radii and 0.7 Å of both atoms' shortest: Cd–N 9.9 per nm² at 2.16–2.33 Å, Se–Ga 4.9 per nm² at 2.27–2.36 Å", "structure": {"cell_A": [[3.18, 3.18, 0.0], [-9.539, 9.539, 0.0], [0.0, 0.0, 56.0]], "symbols": "Ga N N Ga Ga N N Ga Ga N N Ga Ga N N Ga Ga N N Ga Ga N N Ga Ga N N Ga Ga N N Ga Ga N N Ga Ga N N Ga Ga N N Ga Ga N N Ga Ga N N Ga Ga N N Ga Ga N N Ga Ga N N Ga Ga N N Ga Ga N N Ga Ga N N Ga Ga N N Ga Ga N N Ga Ga N N Ga Ga N N Ga Ga N N Ga Ga N N Ga Ga N N Ga Ga N N Ga Cd Se Cd Se Cd Se Cd Se Cd Se Cd Se Cd Se Cd Se Cd Se Cd Se Cd Se Cd Se Cd Se Cd Se Cd Se Cd Se Cd Se Cd Se Cd Se Cd Se Cd Se Cd Se Cd Se Cd Se", "substrate_atoms": 108, "positions_from_the_learned_potential_A": [[-1.59, 4.77, 7.51], [-0.08, 1.59, 8.07], [0.08, 4.77, 8.08], [-3.18, 3.18, 9.2], [0.0, 3.18, 9.2], [1.59, 3.18, 10.33], [-1.59, 3.18, 10.33], [1.59, 1.59, 11.45], [-1.59, 1.59, 11.45], [0.0, 1.59, 12.57], [0.0, 4.77, 12.57], [3.18, 3.18, 13.7], [-0.0, 3.18, 13.7], [1.59, 3.18, 14.82], [-1.59, 3.18, 14.82], [-1.59, 4.77, 15.94], [-1.59, 1.59, 15.94], [-0.0, 1.59, 17.07], [-0.0, 4.77, 17.07], [-3.18, 3.18, 18.19], [0.0, 3.18, 18.19], [1.59, 3.18, 19.32], [-1.59, 3.18, 19.32], [1.59, 1.59, 20.44], [1.59, 4.77, 20.44], [0.0, 1.59, 21.56], [0.0, 4.76, 21.55], [0.0, 6.35, 22.67], [0.02, 3.17, 22.68], [1.61, 3.19, 23.81], [-1.59, 3.16, 23.77], [-1.58, 4.74, 24.87], [-1.57, 1.61, 24.94], [0.01, 1.64, 26.09], [-0.02, 4.76, 25.99], [0.15, 3.23, 27.05], [-4.77, 7.95, 7.51], [-3.26, 4.77, 8.07], [-3.1, 7.95, 8.08], [-6.36, 6.36, 9.2], [-3.18, 6.36, 9.2], [-1.59, 6.36, 10.33], [-4.77, 6.36, 10.33], [-1.59, 4.77, 11.45], [-4.77, 4.77, 11.45], [-3.18, 4.77, 12.57], [-3.18, 7.95, 12.57], [-0.0, 6.36, 13.7], [-3.18, 6.36, 13.7], [-1.59, 6.36, 14.82], [-4.77, 6.36, 14.82], [-4.77, 7.95, 15.94], [-4.77, 4.77, 15.94], [-3.18, 4.77, 17.07], [-3.18, 7.95, 17.07], [-6.36, 6.36, 18.19], [-3.18, 6.36, 18.19], [-1.59, 6.36, 19.32], [-4.77, 6.36, 19.32], [-1.59, 4.77, 20.44], [-1.59, 7.95, 20.44], [-3.18, 4.77, 21.56], [-3.18, 7.95, 21.56], [-3.19, 9.54, 22.68], [-3.19, 6.35, 22.67], [-1.6, 6.35, 23.77], [-4.78, 6.36, 23.8], [-4.77, 7.94, 24.93], [-1.59, 7.92, 24.89], [-3.2, 4.72, 25.96], [-3.18, 7.9, 26.08], [-3.03, 6.27, 26.94], [-7.95, 11.13, 7.51], [-6.44, 7.95, 8.07], [-6.28, 11.13, 8.08], [-0.0, 0.0, 9.2], [-6.36, 9.54, 9.2], [-4.77, 9.54, 10.33], [-7.95, 9.54, 10.33], [-4.77, 7.95, 11.45], [-7.95, 7.95, 11.45], [-6.36, 7.95, 12.57], [-6.36, 11.13, 12.57], [-3.18, 9.54, 13.7], [-6.36, 9.54, 13.7], [-4.77, 9.54, 14.82], [-7.95, 9.54, 14.82], [-7.95, 11.13, 15.94], [-4.77, 11.13, 15.94], [-6.36, 7.95, 17.07], [-6.36, 11.13, 17.07], [3.18, 3.18, 18.19], [-6.36, 9.54, 18.19], [-4.77, 9.54, 19.32], [-7.95, 9.54, 19.32], [-4.77, 7.95, 20.44], [-4.77, 11.13, 20.44], [-6.36, 7.95, 21.57], [-6.36, 11.13, 21.57], [-9.53, 9.54, 22.68], [-6.36, 9.54, 22.69], [-4.76, 9.53, 23.82], [-7.95, 9.55, 23.81], [1.59, 1.61, 24.94], [-4.79, 11.14, 24.92], [-6.35, 8.0, 26.05], [-6.35, 11.14, 26.05], [-6.52, 9.58, 27.05], [-3.44, 6.44, 47.69], [-5.14, 8.13, 48.49], [-3.89, 10.07, 47.18], [-5.8, 11.98, 47.07], [-1.56, 7.73, 44.53], [-3.42, 9.59, 44.58], [-5.5, 8.49, 43.36], [-7.37, 10.36, 43.38], [-3.12, 6.11, 40.84], [-4.98, 7.97, 40.82], [-3.91, 10.08, 39.61], [-5.78, 11.95, 39.64], [-1.53, 7.7, 37.1], [-3.39, 9.56, 37.07], [-5.5, 8.49, 35.87], [-7.37, 10.36, 35.89], [-3.12, 6.11, 33.35], [-4.98, 7.97, 33.33], [-4.2, 10.36, 32.31], [-5.99, 12.16, 32.07], [-4.42, 6.26, 30.35], [-3.79, 8.92, 29.95], [-3.34, 9.61, 27.53], [-7.33, 9.56, 29.16], [1.32, 1.68, 47.69], [-0.37, 3.36, 48.49], [0.88, 5.3, 47.18], [-1.03, 7.21, 47.07], [-6.33, 12.5, 44.53], [1.35, 4.82, 44.58], [-0.73, 3.73, 43.36], [-2.6, 5.59, 43.38], [-7.89, 10.88, 40.84], [-0.21, 3.21, 40.82], [0.86, 5.32, 39.61], [-1.01, 7.18, 39.64], [-6.3, 12.47, 37.1], [1.38, 4.8, 37.07], [-0.73, 3.73, 35.87], [-2.6, 5.59, 35.89], [-7.89, 10.88, 33.35], [-0.21, 3.21, 33.33], [0.78, 5.39, 32.32], [-1.01, 7.24, 32.07], [-9.52, 9.53, 27.74], [1.04, 3.98, 29.09], [-3.03, 3.12, 27.67], [-2.27, 5.47, 29.0]], "relaxed_positions_A": [[-1.59, 4.77, 7.51], [-0.08, 1.59, 8.07], [0.08, 4.77, 8.08], [-3.18, 3.18, 9.2], [0.0, 3.18, 9.2], [1.59, 3.18, 10.33], [-1.59, 3.18, 10.33], [1.59, 1.59, 11.45], [-1.59, 1.59, 11.45], [0.0, 1.59, 12.57], [0.0, 4.77, 12.57], [3.18, 3.18, 13.7], [0.0, 3.18, 13.7], [1.59, 3.18, 14.82], [-1.59, 3.18, 14.82], [-1.59, 4.77, 15.94], [-1.59, 1.59, 15.94], [0.0, 1.59, 17.07], [0.0, 4.77, 17.07], [-3.18, 3.18, 18.19], [0.0, 3.18, 18.19], [1.59, 3.18, 19.32], [-1.59, 3.18, 19.32], [1.59, 1.59, 20.44], [1.59, 4.77, 20.44], [0.01, 1.59, 21.56], [0.0, 4.76, 21.55], [-0.0, 6.35, 22.67], [0.02, 3.18, 22.68], [1.61, 3.19, 23.81], [-1.59, 3.16, 23.77], [-1.58, 4.74, 24.88], [-1.57, 1.61, 24.95], [0.01, 1.63, 26.11], [-0.02, 4.76, 26.0], [0.14, 3.23, 27.06], [-4.77, 7.95, 7.51], [-3.26, 4.77, 8.07], [-3.1, 7.95, 8.08], [-6.36, 6.36, 9.2], [-3.18, 6.36, 9.2], [-1.59, 6.36, 10.33], [-4.77, 6.36, 10.33], [-1.59, 4.77, 11.45], [-4.77, 4.77, 11.45], [-3.18, 4.77, 12.57], [-3.18, 7.95, 12.57], [0.0, 6.36, 13.7], [-3.18, 6.36, 13.7], [-1.59, 6.36, 14.82], [-4.77, 6.36, 14.82], [-4.77, 7.95, 15.94], [-4.77, 4.77, 15.94], [-3.18, 4.77, 17.07], [-3.18, 7.95, 17.07], [-6.36, 6.36, 18.19], [-3.18, 6.36, 18.19], [-1.59, 6.36, 19.32], [-4.77, 6.36, 19.32], [-1.59, 4.77, 20.44], [-1.59, 7.95, 20.44], [-3.18, 4.76, 21.56], [-3.18, 7.95, 21.56], [-3.19, 9.54, 22.68], [-3.19, 6.35, 22.67], [-1.6, 6.34, 23.77], [-4.79, 6.36, 23.8], [-4.77, 7.94, 24.93], [-1.59, 7.92, 24.89], [-3.2, 4.7, 25.98], [-3.18, 7.89, 26.08], [-3.04, 6.26, 26.94], [-7.95, 11.13, 7.51], [-6.44, 7.95, 8.07], [-6.28, 11.13, 8.08], [-0.0, 0.0, 9.2], [-6.36, 9.54, 9.2], [-4.77, 9.54, 10.33], [-7.95, 9.54, 10.33], [-4.77, 7.95, 11.45], [-7.95, 7.95, 11.45], [-6.36, 7.95, 12.57], [-6.36, 11.13, 12.57], [-3.18, 9.54, 13.7], [-6.36, 9.54, 13.7], [-4.77, 9.54, 14.82], [-7.95, 9.54, 14.82], [-7.95, 11.13, 15.94], [-4.77, 11.13, 15.94], [-6.36, 7.95, 17.07], [-6.36, 11.13, 17.07], [3.18, 3.18, 18.19], [-6.36, 9.54, 18.19], [-4.77, 9.54, 19.32], [-7.95, 9.54, 19.32], [-4.77, 7.95, 20.44], [-4.77, 11.13, 20.44], [-6.36, 7.95, 21.57], [-6.36, 11.13, 21.57], [-9.54, 9.54, 22.69], [-6.36, 9.54, 22.69], [-4.76, 9.53, 23.82], [-7.95, 9.55, 23.82], [1.59, 1.61, 24.95], [-4.79, 11.14, 24.93], [-6.35, 7.99, 26.05], [-6.35, 11.14, 26.05], [-6.52, 9.58, 27.05], [-3.46, 6.47, 47.68], [-5.15, 8.16, 48.48], [-3.91, 10.1, 47.18], [-5.81, 12.0, 47.07], [-1.57, 7.75, 44.52], [-3.44, 9.62, 44.58], [-5.52, 8.52, 43.35], [-7.38, 10.38, 43.37], [-3.13, 6.13, 40.84], [-5.0, 8.0, 40.81], [-3.93, 10.11, 39.6], [-5.79, 11.97, 39.63], [-1.54, 7.72, 37.09], [-3.41, 9.59, 37.06], [-5.52, 8.52, 35.86], [-7.38, 10.38, 35.88], [-3.13, 6.13, 33.35], [-5.0, 8.0, 33.32], [-4.21, 10.39, 32.28], [-6.01, 12.18, 32.08], [-4.39, 6.3, 30.36], [-3.75, 8.95, 29.95], [-3.35, 9.59, 27.52], [-7.31, 9.6, 29.17], [1.31, 1.7, 47.68], [-0.38, 3.39, 48.48], [0.86, 5.33, 47.18], [-1.04, 7.23, 47.07], [-6.34, 12.52, 44.52], [1.33, 4.85, 44.58], [-0.75, 3.75, 43.35], [-2.61, 5.61, 43.37], [-7.9, 10.9, 40.84], [-0.23, 3.23, 40.81], [0.84, 5.34, 39.6], [-1.02, 7.2, 39.63], [-6.31, 12.49, 37.09], [1.36, 4.82, 37.06], [-0.75, 3.75, 35.86], [-2.61, 5.61, 35.88], [-7.9, 10.9, 33.35], [-0.23, 3.23, 33.32], [0.79, 5.39, 32.28], [-1.01, 7.26, 32.07], [-9.51, 9.52, 27.75], [1.05, 3.99, 29.1], [-3.01, 3.12, 27.68], [-2.25, 5.49, 29.01]], "largest_force_eV_per_A": 0.026}, "notes_on_the_results": {"known_limit": "The crystals have begun to react or mix, which the values include, where atoms have lost at least half of their shortest bonds to their own crystal and are bonded to the other: 2 Cd of CdSe (from Se to N) and 2 Se of CdSe (from Cd to Ga). Where a line on other endings gives only their values, their warnings weren't printed. Such an ending may have a field, charge in its bands, next to no gap or rearranged atoms, as about half of those in a test of junctions did. Our DFT code often warns that a k-mesh, which is shifted off Γ, lacks the crystal's symmetry. For 107 bulk crystals with that warning, the HSE06 gaps were within 0.1 eV of VASP's. Its effect on the slabs is untested.", "warnings": ["The interface has rearranged, moving an atom of Cd in CdSe by 2.5 Å. The work includes that, and another search could end elsewhere."]}, "run_times": ["structure search with the learned potential PET-MAD and D3 (156 atoms): 389 s on 16 vCPUs (AMD EPYC).", "r²SCAN+rVV10 potentials and edges of a bulk crystal in our DFT code, 2 runs (2 to 4 atoms): 6 s each on 16 vCPUs (AMD EPYC).", "HSE06 band edges of a bulk crystal in our DFT code, 2 runs (2 to 4 atoms): 4 to 26 s each on 16 vCPUs (AMD EPYC, Intel Xeon).", "r²SCAN+rVV10 relaxation of a slab in our DFT code, 5 runs (48 to 156 atoms): 41 to 553 s each on 16 vCPUs (AMD EPYC, Intel Xeon).", "r²SCAN+rVV10 single point of a slab in our DFT code, 5 runs (48 to 156 atoms): 73 to 382 s each on 16 vCPUs (AMD EPYC, Intel Xeon)."]}